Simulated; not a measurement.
{"material": "amorphous Si₈₂Y₁₃Sc₅ oxynitride with 38% N", "family": "silicate, aluminate and oxynitride glasses", "design": {"Al": 0, "Mg": 0, "Sr": 0, "La": 0, "Y": 13, "Sc": 5, "Ta": 0, "Ti": 0, "nitrogen": 38}, "nominal_atomic_percent": {"Si": 31.48, "Y": 4.99, "Sc": 1.92, "O": 38.2, "N": 23.41}, "method": "One small cell of this glass, which a learned potential quenched from the melt. r²SCAN in the DFT code relaxed the atoms without spin, in a cell whose volume the potential had set, and HSE06 was run on the result. A gap lies between a cell's highest filled and lowest empty levels at Γ, so tail and defect states count. The formation energy is from the elements' crystals and O₂ and N₂ molecules, with no correction. The quench is many orders of magnitude faster than any real melt's, and the glass has no hydrogen or pores, so a deposited film may be denser or lighter. This composition may crystallise, unmix or lose nitrogen when it is really melted.", "check_against_measurements": "None of these values has been checked against measurements.", "atoms_in_the_cell": {"N": 19, "O": 31, "Sc": 1, "Si": 26, "Y": 4}, "shows_crystalline_order": false, "formation_energy_ev_per_atom": -2.254, "r2scan_gap_ev": 3.327, "hse06_gap_ev": 4.285, "relaxation": {"converged": true, "steps": 8, "energy_change_ev": -0.172, "largest_force_left_ev_per_angstrom": 0.051}, "structure_from_the_learned_potential": {"cubic_cell_side_angstrom": 10.128, "positions_angstrom": {"N": [[2.944, 0.381, 2.75], [7.626, 6.095, 9.541], [8.079, 1.776, 0.624], [5.652, 1.601, 1.877], [3.412, 6.555, 3.576], [6.026, 6.911, 1.739], [5.721, 6.207, 4.419], [3.832, 7.835, 8.904], [7.592, 0.342, 3.398], [2.769, 5.858, 0.923], [1.327, 9.952, 8.128], [3.877, 3.828, 4.523], [3.064, 2.955, 1.883], [1.386, 2.2, 4.158], [0.285, 9.846, 3.551], [9.503, 3.81, 5.481], [1.46, 4.7, 3.338], [4.937, 1.063, 4.52], [5.636, 2.4, 9.267]], "O": [[9.916, 6.291, 4.772], [7.667, 3.299, 7.533], [5.19, 2.811, 6.68], [9.211, 1.114, 5.464], [9.617, 9.958, 10.01], [6.603, 4.141, 1.035], [7.705, 5.775, 6.712], [0.901, 7.044, 2.512], [8.912, 8.056, 1.472], [2.926, 2.143, 8.534], [4.944, 8.776, 3.387], [0.456, 2.229, 9.344], [1.613, 4.886, 6.069], [1.75, 7.432, 6.708], [8.412, 5.721, 2.222], [1.498, 8.024, 10.026], [1.041, 2.201, 6.811], [5.666, 4.939, 8.142], [8.757, 8.614, 5.061], [2.305, 5.68, 8.581], [6.201, 9.316, 9.822], [6.508, 2.879, 4.29], [4.625, 0.008, 7.998], [3.772, 0.745, 0.269], [9.688, 5.006, 8.05], [6.179, 7.682, 7.732], [9.617, 7.705, 8.569], [3.875, 5.937, 6.33], [10.127, 5.801, 0.343], [3.009, 9.305, 5.231], [0.624, 1.545, 1.591]], "Sc": [[2.93, 8.98, 7.267]], "Si": [[6.339, 1.42, 3.488], [6.711, 6.179, 8.061], [8.92, 10.074, 4.338], [2.536, 3.352, 3.471], [5.064, 7.133, 3.097], [2.714, 6.927, 9.749], [2.388, 5.961, 6.959], [6.069, 3.368, 7.916], [3.875, 1.467, 1.735], [0.209, 2.265, 5.436], [0.558, 4.894, 4.823], [9.664, 1.417, 0.377], [4.323, 1.322, 9.001], [5.044, 2.692, 5.074], [4.23, 5.534, 4.777], [8.688, 4.394, 6.892], [6.578, 2.527, 0.666], [1.411, 1.493, 8.179], [1.279, 0.911, 2.987], [2.237, 6.025, 2.487], [9.282, 6.196, 9.107], [0.45, 8.916, 9.165], [3.931, 9.909, 4.026], [7.033, 5.731, 1.106], [9.658, 6.692, 1.675], [5.274, 8.646, 8.747]], "Y": [[7.805, 6.771, 4.463], [1.031, 8.109, 4.635], [7.488, 9.599, 1.285], [2.003, 3.919, 0.101]]}}, "structure_relaxed_by_dft": {"cubic_cell_side_angstrom": 10.128, "positions_angstrom": {"N": [[2.94, 0.375, 2.719], [7.625, 6.098, 9.555], [8.106, 1.825, 0.582], [5.661, 1.614, 1.864], [3.396, 6.579, 3.604], [5.989, 6.877, 1.756], [5.711, 6.243, 4.465], [3.788, 7.819, 8.896], [7.558, 0.306, 3.375], [2.771, 5.854, 0.954], [1.354, 9.933, 8.135], [3.893, 3.849, 4.543], [3.087, 2.945, 1.931], [1.4, 2.189, 4.153], [0.26, 9.878, 3.462], [9.513, 3.807, 5.484], [1.469, 4.686, 3.35], [4.911, 1.077, 4.491], [5.655, 2.381, 9.25]], "O": [[9.919, 6.293, 4.796], [7.699, 3.306, 7.555], [5.238, 2.805, 6.664], [9.211, 1.107, 5.419], [9.663, 9.986, 10.036], [6.581, 4.145, 1.003], [7.699, 5.774, 6.73], [0.869, 7.019, 2.529], [8.913, 8.029, 1.416], [2.97, 2.108, 8.443], [4.926, 8.777, 3.398], [0.502, 2.235, 9.306], [1.629, 4.894, 6.064], [1.745, 7.431, 6.714], [8.401, 5.709, 2.228], [1.48, 8.005, 10.075], [1.046, 2.169, 6.783], [5.682, 4.919, 8.163], [8.807, 8.61, 4.998], [2.274, 5.662, 8.606], [6.099, 9.287, 9.91], [6.518, 2.865, 4.274], [4.622, 10.095, 7.993], [3.743, 0.797, 0.25], [9.698, 5.037, 8.042], [6.156, 7.669, 7.779], [9.628, 7.718, 8.583], [3.876, 5.949, 6.381], [10.124, 5.781, 0.343], [2.947, 9.335, 5.206], [0.629, 1.644, 1.568]], "Sc": [[2.938, 8.965, 7.226]], "Si": [[6.332, 1.407, 3.477], [6.705, 6.177, 8.085], [8.911, 10.081, 4.279], [2.558, 3.35, 3.514], [5.059, 7.142, 3.119], [2.684, 6.913, 9.763], [2.379, 5.965, 6.991], [6.096, 3.355, 7.912], [3.899, 1.458, 1.733], [0.204, 2.254, 5.413], [0.562, 4.902, 4.833], [9.686, 1.461, 0.344], [4.349, 1.298, 8.978], [5.063, 2.696, 5.056], [4.221, 5.561, 4.819], [8.703, 4.403, 6.9], [6.587, 2.534, 0.665], [1.439, 1.479, 8.15], [1.286, 0.934, 2.936], [2.226, 6.03, 2.526], [9.278, 6.208, 9.121], [0.468, 8.918, 9.19], [3.907, 9.907, 4.016], [7.011, 5.726, 1.122], [9.64, 6.673, 1.665], [5.236, 8.621, 8.797]], "Y": [[7.797, 6.753, 4.489], [0.996, 8.154, 4.606], [7.537, 9.626, 1.235], [2.033, 3.884, 0.205]]}}, "run_times": ["a learned potential's quench at 7 K/ps in LAMMPS, 4 melts to a run, 4 runs (399 to 401 atoms): 3,605 to 3,892 s each on 4 vCPUs (AMD EPYC).", "a learned potential's quench of 6 small cells in LAMMPS (81 atoms): 374 s on 4 vCPUs (AMD EPYC).", "r²SCAN relaxation, 6 runs (78 to 83 atoms): 35 to 63 s each on 16 vCPUs (Intel Xeon).", "r²SCAN single point, 6 runs (78 to 83 atoms): 6 to 14 s each on 16 vCPUs (Intel Xeon).", "HSE06 single point, 6 runs (78 to 83 atoms): 16 to 26 s each on 16 vCPUs (Intel Xeon)."]}